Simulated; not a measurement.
{"reaction": "Rh(hfac)(CO)2 + CH3OH → Rh(CH3O)(CO)2 + Hhfac", "what": "Protolysis in the gas: the CH3O of CH3OH takes the place of hfac on Rh, and that leaves with its H.", "abbreviations": {"Hhfac": "hexafluoroacetylacetone (enol), C5H2O2F6", "hfac": "hexafluoroacetylacetonate, C5HO2F6"}, "about": "One reaction of two uncharged molecules in the gas. The first is a precursor for atomic layer or chemical vapour deposition, a fragment of one or the product of its earlier exchanges, and the other a co-reactant, etchant, by-product or radical that it may meet. Such reactions run where doses overlap, and are only analogues of those on a surface. The reaction was listed by rule, so the same pair may react faster in another way, and its molecules may never have been made. Each is taken as a monomer, though some, such as BH3 and many of Al's, dimerise. Formulas show which atoms are joined, and no multiple bonds.", "method": {"program": "PySCF 2.15.1, in Gaussian basis sets with density fitting. Elements beyond Kr have scalar-relativistic core potentials, and lighter ones no relativity.", "search": "The learned potential OrbMol-v2 searched each molecule's shapes, conformers and spins. It sought the path from random guesses with the bonds half made, and by drawing the free molecules together, and followed each saddle down on both sides. Isomers of one complex are taken to interconvert freely.", "structures": "The lowest few forms of each molecule and the lowest path's saddles were relaxed in ωB97X-D3(BJ), in def2-TZVP with def2-SVP on C and H. So were that path's intermediates, and the reactants' complex and the deepest one where the potential binds them by over 34 kJ/mol, in one whole spin. That functional also gave the harmonic vibrations (by finite differences), the dipoles, the Mayer bond orders and the Hirshfeld charges, whose free atoms are spherical, spin-restricted Hartree–Fock ones.", "energies": "Single points on those structures in def2-TZVPD, with no counterpoise correction. ωB97M-V is the main method, and each molecule has the spin that is lowest in it. Open shells are unrestricted, and so is a singlet saddle, pair's complex or molecule with a partly filled d shell, where ωB97X-D3(BJ) finds that lower. Those states were tested for stability only in that functional, from which the others start. The d⁰ molecules of Cr, Ru and Os were tested too, unless a doubt says otherwise, but are taken as open shells only where all four functionals prefer that by 8 kJ/mol or more, since exact exchange favours it. Other singlet molecules are restricted and untested. r²SCAN has no exact exchange, and usually puts barriers too low. Spin–orbit coupling is left out, but for the levels of free O, OH and halogen atoms, which are from separate first-order PBE0 runs in our DFT code.", "thermal_terms": "Ideal gases at 1 bar, of rigid rotors with unscaled harmonic vibrations, each in one conformer. The entropy of modes under about 100 cm⁻¹ is damped by Grimme's formula. All the methods share these terms.", "rates": "Transition-state theory from the free reactants over each saddle, with Eckart's tunnelling. That is in series with their meeting, as hard spheres 5 Å across, and with the products' parting, by detailed balance with such a meeting (or for a single product, with its falling apart at kT/h). They're forward rates, in the limit of high pressure, with any complex in a steady state. An error of 10 kJ/mol changes one eightfold at 300 °C. The shared entropies' error can be tenfold too, and isn't in the spread."}, "known_errors": ["Against measurements on small molecules, ωB97M-V missed three of our five marks. Its reaction enthalpies are off by 7 kJ/mol on average (8%) in 27 cases with no transition metal, which passed, and by 20 (24%) in 14 with one, which missed. Its 16 rates of abstraction are off threefold on average, which passed. Its 12 other rates are off twentyfold, and their changes between like cases by 106%, which missed. The worst are its only two of transition metals: Ti(NMe2)4 with NH3 is ten million times too slow, for no known reason, and Fe(CO)4 with H2, which changes spin, 20,000 times too fast. Its 20 activation energies are off by 7 kJ/mol (42%), which missed. In that order CCSD(T), which lacks that Ti case, is off by 6%, 16%, elevenfold, eightfold and 21%. Four more cases have no calculated rate. Nearly all the rates are of silanes and germanes, and none is of Mo, W, Ru, Rh or Ir, nor of an exchange between centres, a silylation, an addition to an oxo or a transfer of O.", "In 47 random cases with a rate, most of them small, a separate search from other random starts gave one over ten times higher in 1 (2%), by 300,000 times, and over ten times lower in 2.", "DFT refines only the potential's lowest saddle for a stage, unless that fails. "], "molecules": {"Rh(hfac)(CO)2": {"spin": "singlet", "reacting_bonds": ["Rh–O 2.05 Å, order 0.37; summed over that group's 2 donor atoms, 0.74"], "charges_e": ["Rh +0.25"], "dipole_D": 1.22, "symmetry_number": 2}, "CH3OH": {"spin": "singlet", "reacting_bonds": ["H–O 0.96 Å, order 0.98"], "dipole_D": 1.78, "symmetry_number": 1}, "Rh(CH3O)(CO)2": {"search": "This form is from a further search, which started from a like molecule's form. It's 20 kJ/mol under the first search's in ωB97M-V, from which the path was sought.", "spin": "singlet", "reacting_bonds": ["Rh–O 1.98 Å, order 0.59"], "charges_e": ["Rh +0.22"], "dipole_D": 2.17, "symmetry_number": 1}, "Hhfac": {"spin": "singlet", "reacting_bonds": ["H–O 0.99 Å, order 0.88"], "dipole_D": 0.63, "symmetry_number": 1}}, "reaction_enthalpy_at_298_K_kJ_mol": {"ωB97M-V": 143.1, "PW6B95-D3(BJ)": 139.2, "PBE0-D3(BJ)": 134.4, "r²SCAN-D4": 133.2, "range": "9.9 kJ/mol, 7% of their mean size", "signs": "agree"}, "of_which_zero_point_kJ_mol": -2.7, "reaction_entropy_at_298_K_J_mol_K": 24.0, "ωB97M-V_reaction_free_energy_at_1_bar_kJ_mol": {"100 °C": 133.6, "200 °C": 130.5, "300 °C": 127.3, "400 °C": 124.1}, "paths": [{"whole_spin": "singlet", "tries": 64, "path": "The lowest found. A lower one may exist.", "stages": [{"no_barrier": "On the potential the free products can fall together into the reactants' complex with no barrier. ωB97X-D3(BJ) single points at 21 places on that approach, from +25 to -154 kJ/mol over those molecules in their lowest spins, show none over 4 kJ/mol, though one between two of them wouldn't show, and that functional and basis tend to bind more than ωB97M-V does."}]}], "rates": {"no_saddle": "The methods enter only by the reaction's free energy, so their agreement says nothing of the rate's error.", "°C": [200, 300], "log10_rate_constant_cm3_per_molecule_and_s": {"PW6B95-D3(BJ)": [-27.8, -23.6, -20.8, -18.8], "PBE0-D3(BJ)": [-27.1, -23.1, -20.4, -18.5], "r²SCAN-D4": [-27.0, -22.9, -20.3, -18.4]}, "ωB97M-V_log10_chance_per_collision": [-19.0, -14.7, -11.9, -9.9], "ωB97M-V_limited_at_300_°C_by": "the products' parting, so this is only a ceiling, and the need to line up can make the real rate far lower"}, "run_times": ["search over shapes, conformers and spins, with the learned potential OrbMol-v2, 4 runs (6 to 19 atoms): 12 to 76 s each on 4 vCPUs (AMD EPYC, Intel Xeon).", "ωB97X-D3(BJ) relaxations and vibrations, and single points in four functionals, in PySCF (19 atoms): 2,607 s on 32 vCPUs (Intel Xeon).", "ωB97X-D3(BJ) relaxations and vibrations, and single points in four functionals, in PySCF (6 atoms): 31 s on 4 vCPUs (AMD EPYC).", "ωB97X-D3(BJ) relaxations and vibrations, and single points in four functionals, in PySCF (10 atoms): 391 s on 8 vCPUs (AMD EPYC).", "ωB97X-D3(BJ) relaxations and vibrations, and single points in four functionals, in PySCF, 2 runs (10 to 15 atoms): 296 to 933 s each on 16 vCPUs (AMD EPYC, Intel Xeon).", "search for a reaction's path, with the learned potential OrbMol-v2 (25 atoms): 1,321 s on 16 vCPUs (AMD EPYC).", "ωB97X-D3(BJ) single points along a path, in PySCF (25 atoms): 5,000 s on 32 vCPUs (AMD EPYC).", "ωB97X-D3(BJ) relaxation of a complex, in PySCF (25 atoms): 10,868 s on 32 vCPUs (AMD EPYC)."]}